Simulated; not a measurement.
{"formula": "Cs4OF2", "space_group": "Pbam", "property": "effective masses", "method": {"name": "r²SCAN+rVV10 without spin–orbit coupling or phonons, as the bare bands' conductivity masses, averaged over each edge's carriers at 300 K", "program": "The DFT code and BoltzTraP2 26.3.1", "known_error": "We have no test on bands as narrow as its holes', whose masses depend strongly on the functional, and whose real carriers often hop as small polarons, while in our tests the electrons' masses of 12 semiconductors were 8% off HSE06's."}, "notes": ["A carrier's mass is the harmonic mean over directions.", "The distance to the next band is the least at one k-point, among the states within 0.1 eV of the edge.", "Coordinates of k are in the reciprocal axes of the conventional cell.", "The remaining notes are on the crystal's structure and ground state.", "The gap in r²SCAN+rVV10 is typically 20 to 30% too narrow, by our tests."], "caution": "The crystal's structure or ground state is in some doubt; see the notes after the results.", "values": {"electron_mass_mₑ": 0.45, "electron_masses_by_direction_mₑ": {"along c": 0.4, "along a": 0.46, "along b": 0.52}, "electron_density_of_states_mass_mₑ": 0.45, "effective_density_of_conduction_states_at_300_K_per_cm3": 7.5e+18, "conduction_bottom_at": "Γ", "distance_to_the_next_conduction_band_eV": 0.53, "hole_mass_mₑ": 6.1, "hole_masses_by_direction_mₑ": {"along c": 3.3, "along a": 7.1, "along b": 22}, "hole_density_of_states_mass_mₑ": 8.8, "effective_density_of_valence_states_at_300_K_per_cm3": 6.6e+20, "valence_top_at": "zone-boundary point k = (0, 0, 0.5)", "distance_to_the_next_valence_band_eV": 0.0}, "structure": {"cell": {"a": 7.493, "b": 12.502, "c": 4.236}, "sites": [["Cs", "4g", 0.1221, 0.2097, 0], ["Cs", "4h", 0.2496, 0.9619, 0.5], ["O", "2a", 0, 0, 0], ["F", "4h", 0.0966, 0.6858, 0.5]], "relaxed_in": "r²SCAN+rVV10", "starting_structure": "a guess, made by putting other elements into another crystal's structure, and relaxing or resizing it with learned potentials"}, "ground_state": {"method": "r²SCAN+rVV10", "program": "dft", "energy_above_hull_meV_per_atom": 4, "magnetic_order": "none"}, "notes_on_the_results": {"notes": ["The remaining notes are on the crystal's structure and ground state.", "Learned potentials relaxed some other structures of this formula and put them higher, and DFT didn't calculate them, so one may still be lower."]}, "run_times": {"this_property": ["r²SCAN+rVV10 single point with band energies, 5 runs (14 atoms, 30 k-points): from 9 s (bands at 36 k-points) to 21 s (bands at 320 k-points) on 16 vCPUs, summing to 74 s.", "r²SCAN+rVV10 single point with band energies (14 atoms, 30 k-points, bands at 8 k-points): 8 s on 4 vCPUs (AMD EPYC).", "BoltzTraP2, band interpolation and Boltzmann transport (14 atoms, 8 bands, 282 irreducible k-points): 10 s on 4 vCPUs (Intel Xeon).", "Together these used 21 vCPU-minutes."]}}